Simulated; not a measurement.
{"film": "amorphous Ga–Zn oxide (Ga:Zn = 1:1)", "defect": "an added H₂ molecule", "series": "H₂ molecules in amorphous Ga–Zn oxide (Ga:Zn = 1:1), from site to site", "method": "Plane-wave PAW DFT in our DFT code, at the one k-point (¼, ¼, ¼) and at the film's own fixed lattice. r²SCAN found the structures, with the middle of a smooth cutoff at 330 eV in the searches and then at 540 eV. HSE06, DD-PBE0 and HISS are single points at those structures, at 510 eV. DD-PBE0 has 1/ε∞ = 0.306 of exact exchange, by the film's calculated ε∞, and HISS is a double range-separated hybrid. An even number of electrons was relaxed without spin, and then tested for a lower magnetic state in r²SCAN, but in the hybrids only at saddles with a narrow gap. \"HSE06, relaxed\" is no single point, but has each structure converged again in HSE06. At each charge DFT relaxed starting structures about the site, and for a full shell that stayed there a learned potential proposed more. The lowest form at the site was taken, which needn't be the lowest in the cell. Where hops were searched, it then settled, step by step, into any lower minimum that it reaches with its electrons kept, either over less than 0.2 eV or, if that minimum is no hop away, by a way no higher than its lowest hop. Values are for the settled form unless they say otherwise. Only intact H₂ was searched, and a split pair may lie lower. Its turning is treated as a harmonic vibration, which is crude in a wide void. A hop moves an O or H by over 1.5 Å to another site, or changes what an H is bonded to. It keeps any trapped electrons at every minimum and saddle on its way, and in r²SCAN has a barrier back of at least 0.15 eV. Its barrier is r²SCAN's highest saddle over the start, with no zero-point energy or correction for images. Where it has several, those within 0.1 eV of that one were tested too, and some lower ones, as where its prefactor is large. Its rate adds the waiting time over any of them that lengthens the wait by a quarter or more in some method. An untested one may still be the slowest. A rate is along that one way, and counts no time in any minimum but the start. A hop's end may fall further. A single hop may be undone, so these aren't the activation energies of diffusion. Climbing-image nudged elastic bands (NEBs) ran towards the likeliest neighbouring minima. A saddle was sought at each hump, and any that converged was relaxed down both sides, until saddles, or NEBs with no hump, joined the two ends, or a few rounds had run. The lowest hops found are given, with each sort of end in turn. Rates are from harmonic transition-state theory with quantum modes and no thermal expansion, times Skodje and Truhlar's tunnelling factor for a parabolic barrier. A prefactor is one saddle's rate divided by exp(−barrier/kT), so it includes the zero-point energy, which the barrier leaves out. Every method's rate has r²SCAN's prefactor, in which any other mode within 15 cm⁻¹ of zero counts as 15. The modes are the whole cell's, at the lower cutoff. Structures and charges are r²SCAN's. In, Ga and Zn count as bonded to O within 2.65, 2.35 and 2.5 Å, and to H within 2.45, 2.2 and 2.25. A bond to O is broken or made if it passes that by 0.15 Å on both sides. Coordinates are in Å from the O, the vacant site, the H or the middle of two H.", "film's_making": "The film is modelled by 8 cubic, periodic and stoichiometric cells of 162 atoms, with no surface and no hydrogen of their own. A learned potential cooled each from a melt, at 10 K/ps from 1,900 to 700 K, at no pressure. r²SCAN relaxed the cells to zero pressure, though a cube keeps a shear stress of about 1 GPa, and aged them: it put a vacancy (neutral, and +2) or a proton at each O, or a hydride beside each metal atom, relaxed, undid that and relaxed again, and kept any form that was over 0.04 eV lower with no O–O or metal–metal bond. A wider search can still find lower ones. A sputtered or ALD film isn't made so, and its structure may differ.", "known_errors": "At 34 sites r²SCAN's search was repeated with twice the effort and another seed. Of their 50 lowest barriers, 37 stayed within 0.05 eV. The rest moved by a median of 24%, and three several-fold, mostly as the defect began in another form. At the full cutoff and with opposite finite differences, 12 hops' r²SCAN prefactors moved by 0.08 of a decade (root mean square; 20%), but the harmonic approximation itself wasn't tested. Converged again in cells eight times as large, in r²SCAN at the lower cutoff, 61 barriers moved by 0.10 eV (root mean square; 12% of their mean), and most where the defect rearranges the film widely. Nine more had saddles whose filled level lay over r²SCAN's conduction edge or within 0.3 eV of it, and at least four of those ionised. Even with their electrons kept at the defect, the nine fell by 25% on average (17% in HSE06 at those structures), and two by over 75%. At the same structures, 31 r²SCAN barriers differed in VASP by 0.05 eV (root mean square; 6%). Against the RPA at the same structures, 36 barriers of defects with H were on average 12% lower in r²SCAN, and 7 to 8% in HSE06 and DD-PBE0, while HISS's scattered by 12%. For 24 of bare vacancies, the root mean square difference was 5% in HSE06 and DD-PBE0, 10% in r²SCAN and 14% in HISS.", "lab_check": "We found no measured barrier or rate that is known to be this defect's, so these values are unchecked. Models of films' anneals and transistors' drift that were built on like calculations have missed their tests against measurements.", "cell": {"atoms": "Ga36 Zn36 O90", "side_Å": 12.64, "film's_density_g/cm³": 5.17}, "site": "cell 4, site 159, an O that was chosen beside its cell's widest void", "charges": [{"charge": "0", "start": {"hydrogen_is": "H₂", "hydrogen": [{"nearest_O_Å": 2.149, "other_H_Å": 0.75, "Bader_charge_e": 0.04}, {"nearest_O_Å": 2.358, "other_H_Å": 0.75, "Bader_charge_e": -0.06}]}, "search": "33 relaxations at neighbouring places, 25 NEBs and 22 saddles", "hops": [{"hop": "from H₂ to one H on metal and a hydroxyl", "saddles_on_the_way": 1, "H_moves_Å": [0.96, 0.44], "film's_change": {"furthest_move": "Zn by 0.86 Å", "move_over_0.5_Å": "1 Zn", "bonds_broken": "1 Zn–O"}, "saddle": {"its_unstable_mode_moves_most": "H", "hydrogen": [{"nearest_O_Å": 1.318, "next_O_Å": 2.66, "between_those_O_Å": 2.73, "nearest_O's_metals": "Ga at 1.91 Å (4 O), Ga at 2.05 Å (5 O), Ga at 2.09 Å (5 O)", "other_H_Å": 0.935, "Bader_charge_e": 0.38}, {"nearest_O_Å": 2.251, "its_metals": "Zn at 1.75 Å (3 O)", "other_H_Å": 0.935, "Bader_charge_e": -0.39}], "atoms_within_3.5_Å_of_the_moving_H_xyz": "H 0.00 0.00 0.00; H -0.28 0.73 -0.51; O 0.50 -1.01 0.68; Ga 1.47 -1.73 -1.03; Zn -1.09 1.40 -1.90; Ga 1.70 -0.29 1.97; O -1.88 -0.34 1.85; Ga -1.13 -2.09 1.31; O -0.07 -2.02 -2.01; O 2.47 -0.23 -1.43; Ga -1.03 1.19 2.43; O 0.73 0.92 2.91; O -2.49 -2.04 -0.03; Ga -3.31 -0.52 0.62; O 3.25 0.23 1.12", "imaginary_wavenumber_cm⁻¹": 515}, "end": {"hydrogen_is": "one H on metal and a hydroxyl", "hydrogen": [{"nearest_O_Å": 1.019, "next_O_Å": 2.56, "between_those_O_Å": 2.73, "nearest_O's_metals": "Ga at 1.94 Å (4 O), Ga at 2.14 Å (5 O), Ga at 2.20 Å (5 O)", "other_H_Å": 1.331, "Bader_charge_e": 0.56}, {"nearest_O_Å": 2.337, "its_metals": "Zn at 1.60 Å (3 O)", "other_H_Å": 1.331, "Bader_charge_e": -0.45}]}, "end_over_the_start_eV": {"r²SCAN": 0.2, "HSE06": 0.19, "DD-PBE0": 0.22, "HISS": 0.3, "HSE06, relaxed": 0.19}, "barrier_eV": {"r²SCAN": 0.38, "HSE06": 0.44, "DD-PBE0": 0.5, "HISS": 0.6, "HSE06, relaxed": 0.45}, "barrier's_range_across_methods": {"eV": 0.22, "percent_of_their_mean": 47}, "zero-point_change_eV": -0.04, "rates": {"100 °C": {"prefactor_THz": 2.1, "log10_of_the_rate_per_second": {"r²SCAN": 7.2, "HSE06": 6.4, "DD-PBE0": 5.6, "HISS": 4.2, "HSE06, relaxed": 6.3}, "range_in_decades": 3.0, "H's_rate_over_D's": 2.1}, "250 °C": {"prefactor_THz": 1.1, "log10_of_the_rate_per_second": {"r²SCAN": 8.4, "HSE06": 7.8, "DD-PBE0": 7.2, "HISS": 6.2, "HSE06, relaxed": 7.7}, "range_in_decades": 2.1, "H's_rate_over_D's": 2.0}, "400 °C": {"prefactor_THz": 0.69, "log10_of_the_rate_per_second": {"r²SCAN": 9.0, "HSE06": 8.5, "DD-PBE0": 8.1, "HISS": 7.3, "HSE06, relaxed": 8.5}, "range_in_decades": 1.7, "H's_rate_over_D's": 1.8}}}, {"hop": "from H₂ to one H on metal and a hydroxyl", "saddles_on_the_way": 1, "H_moves_Å": [2.19, 0.17], "film's_change": {"furthest_move": "O by 1.26 Å", "move_over_0.5_Å": "5 O, 4 Zn and 1 Ga", "bonds_broken": "2 Ga–O and 6 Zn–O", "bonds_made": "2 Ga–O and 2 Zn–O"}, "saddle": {"its_unstable_mode_moves_most": "H", "hydrogen": [{"nearest_O_Å": 1.407, "next_O_Å": 2.49, "between_those_O_Å": 2.81, "nearest_O's_metals": "Ga at 1.84 Å (5 O), Zn at 2.11 Å (4 O), Zn at 2.26 Å (5 O)", "its_metals": "Zn at 2.13 Å (3 O)", "other_H_Å": 0.904, "Bader_charge_e": 0.34}, {"nearest_O_Å": 2.305, "its_metals": "Zn at 1.75 Å (3 O)", "other_H_Å": 0.904, "Bader_charge_e": -0.35}], "atoms_within_3.5_Å_of_the_moving_H_xyz": "H 0.00 0.00 0.00; H -0.12 0.79 0.43; O 0.38 -1.20 -0.62; Zn -0.63 1.84 -0.88; Ga 1.96 -1.30 0.32; O 1.10 -0.84 2.07; Zn -0.09 -0.30 -2.47; O -1.70 0.52 -1.78; O -1.97 -1.71 1.19; O 0.83 1.60 -2.38; O 3.04 0.13 -0.18; Zn -0.90 -2.96 0.01; Ga -0.55 -1.75 2.50; Zn 2.56 1.33 -1.61; Ga -2.77 -0.19 1.85; O -1.36 -0.03 3.08", "imaginary_wavenumber_cm⁻¹": 553}, "end": {"hydrogen_is": "one H on metal and a hydroxyl", "hydrogen": [{"nearest_O_Å": 0.977, "next_O_Å": 1.99, "between_those_O_Å": 2.9, "nearest_O's_metals": "Ga at 1.89 Å (5 O), Zn at 2.15 Å (4 O)", "other_H_Å": 2.665, "Bader_charge_e": 0.61}, {"nearest_O_Å": 2.67, "its_metals": "Zn at 1.66 Å (3 O), Zn at 1.80 Å (3 O)", "other_H_Å": 2.665, "Bader_charge_e": -0.43}]}, "end_over_the_start_eV": {"r²SCAN": -0.26, "HSE06": -0.32, "DD-PBE0": -0.34, "HISS": -0.48}, "barrier_eV": {"r²SCAN": 0.53, "HSE06": 0.52, "DD-PBE0": 0.52, "HISS": 0.47, "HSE06, relaxed": 0.52}, "barrier's_range_across_methods": {"eV": 0.05, "percent_of_their_mean": 10}, "zero-point_change_eV": 0.03, "rates": {"100 °C": {"prefactor_THz": 5.3, "log10_of_the_rate_per_second": {"r²SCAN": 5.6, "HSE06": 5.7, "DD-PBE0": 5.7, "HISS": 6.3, "HSE06, relaxed": 5.6}, "range_in_decades": 0.7, "H's_rate_over_D's": 1.7}, "250 °C": {"prefactor_THz": 4.4, "log10_of_the_rate_per_second": {"r²SCAN": 7.6, "HSE06": 7.6, "DD-PBE0": 7.6, "HISS": 8.1, "HSE06, relaxed": 7.6}, "range_in_decades": 0.5, "H's_rate_over_D's": 1.8}, "400 °C": {"prefactor_THz": 3.7, "log10_of_the_rate_per_second": {"r²SCAN": 8.6, "HSE06": 8.7, "DD-PBE0": 8.7, "HISS": 9.0, "HSE06, relaxed": 8.6}, "range_in_decades": 0.4, "H's_rate_over_D's": 1.7}}, "notes": ["At the end, relaxing in HSE06 led to another structure, with a move of 0.8 Å, so that has no value."]}, {"hop": "H₂ moves to another place", "saddles_on_the_way": 1, "H_moves_Å": [4.36, 3.63], "film's_change": {"furthest_move": "O by 0.22 Å"}, "saddle": {"its_unstable_mode_moves_most": "H", "hydrogen": [{"nearest_O_Å": 2.171, "its_metals": "Zn at 2.17 Å (4 O)", "other_H_Å": 0.747, "Bader_charge_e": -0.03}, {"nearest_O_Å": 2.048, "its_metals": "Zn at 2.07 Å (4 O)", "other_H_Å": 0.747, "Bader_charge_e": 0.02}], "atoms_within_3.5_Å_of_the_moving_H_xyz": "H 0.00 0.00 0.00; H -0.33 0.30 0.60; O -0.23 -1.94 -0.94; Zn -0.39 2.09 -0.42; O 0.64 -1.67 1.69; Ga 1.42 -2.03 0.03; O 0.17 1.20 -2.17; Zn -0.56 -0.65 -2.34; O 2.26 -0.74 -1.06; O -1.33 1.97 1.23; Zn 2.22 1.52 -1.54; O 1.42 2.80 -0.20; Zn 1.80 -0.42 2.56; Ga -0.98 -2.07 2.52", "imaginary_wavenumber_cm⁻¹": 284}, "end": {"hydrogen_is": "H₂", "hydrogen": [{"nearest_O_Å": 2.352, "other_H_Å": 0.748, "Bader_charge_e": -0.04}, {"nearest_O_Å": 2.217, "other_H_Å": 0.748, "Bader_charge_e": 0.02}]}, "end_over_the_start_eV": {"r²SCAN": 0.4, "HSE06": 0.41, "DD-PBE0": 0.4, "HISS": 0.42, "HSE06, relaxed": 0.41}, "barrier_eV": {"r²SCAN": 0.61, "HSE06": 0.63, "DD-PBE0": 0.63, "HISS": 0.65, "HSE06, relaxed": 0.63}, "barrier's_range_across_methods": {"eV": 0.04, "percent_of_their_mean": 6}, "zero-point_change_eV": 0.02, "rates": {"100 °C": {"prefactor_THz": 1.0, "log10_of_the_rate_per_second": {"r²SCAN": 3.7, "HSE06": 3.5, "DD-PBE0": 3.5, "HISS": 3.2, "HSE06, relaxed": 3.5}, "range_in_decades": 0.5, "H's_rate_over_D's": 1.2}, "250 °C": {"prefactor_THz": 1.1, "log10_of_the_rate_per_second": {"r²SCAN": 6.1, "HSE06": 6.0, "DD-PBE0": 6.0, "HISS": 5.8, "HSE06, relaxed": 6.0}, "range_in_decades": 0.3, "H's_rate_over_D's": 1.3}, "400 °C": {"prefactor_THz": 1.2, "log10_of_the_rate_per_second": {"r²SCAN": 7.5, "HSE06": 7.4, "DD-PBE0": 7.4, "HISS": 7.2, "HSE06, relaxed": 7.4}, "range_in_decades": 0.3, "H's_rate_over_D's": 1.3}}}]}], "note_on_the_runs": "A run of rough relaxations has up to four, with the time of all and the steps of the longest.", "run_times": ["rough r²SCAN relaxations of a search, in our DFT code, 9 runs (164 atoms): 214 to 1,633 s each on 4 vCPUs (Intel Xeon).", "rough r²SCAN bands, with their saddles and descents, in our DFT code, 25 runs (164 atoms): 226 to 3,751 s each on 4 vCPUs (AMD EPYC, Intel Xeon).", "r²SCAN saddle search and single point, in our DFT code, 3 runs (164 atoms): 191 to 368 s each on 8 vCPUs (AMD EPYC, Intel Xeon).", "single points in HSE06, DD-PBE0, HISS, with the search for lower states, in our DFT code, 4 runs (164 atoms): 917 to 2,028 s each on 16 vCPUs (Intel Xeon).", "HSE06 saddle search and single point, in our DFT code, 2 runs (164 atoms): 901 to 1,534 s each on 16 vCPUs (Intel Xeon).", "r²SCAN relaxation and single point, in our DFT code, 3 runs (164 atoms): 202 to 330 s each on 8 vCPUs (Intel Xeon).", "HSE06 relaxation and single point, in our DFT code, 3 runs (164 atoms): 925 to 1,755 s each on 16 vCPUs (Intel Xeon).", "the whole cell's rough r²SCAN force constants, by finite differences, in our DFT code, 4 runs (164 atoms): 161 to 199 s each on one H100.", "single points in HSE06, DD-PBE0, HISS, with the search for lower states, in our DFT code, 2 runs (164 atoms): 49 to 57 s each on one H100.", "HSE06 saddle search and single point, in our DFT code (164 atoms): 28 s on one H100."]}